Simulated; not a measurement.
{"formula": "TaNiP8", "space_group": "P-31c", "property": "Bader charges", "method": {"name": "r²SCAN, with Bader's analysis of the density", "program": "our DFT code", "known_error": "In our tests on over 100 crystals, our DFT code's and VASP's mean charges of an element differed by 0.01 e in the median, and by about 0.3 e at most, in perchlorates, where our DFT code's match a calculation with all the electrons."}, "notes": ["A Bader charge is not an oxidation state: in a salt it's usually smaller, and in an alloy it also counts how the atoms share the space.", "Our own script averages the atoms' charges, and gives any maximum of the density on a bond between two like atoms of a non-metal or metalloid to those atoms.", "Electrons between the atoms, as in an electride, count as an atom's unless the density has a maximum there.", "The values leave out spin–orbit coupling."], "structure": {"cell": {"a": 6.292, "c": 8.872}, "sites": [["Ta", "2c", "1/3", "2/3", 0.25], ["Ni", "2b", 0, 0, 0], ["P", "4f", "1/3", "2/3", 0.5396], ["P", "12i", 0.0483, 0.3198, 0.6521]], "relaxed_in": "r²SCAN", "starting_structure": "a guess, made by putting other elements into another crystal's structure, and relaxing or resizing it with learned potentials"}, "values": {"mean_charges_e": {"Ta": 1.55, "Ni": 0.24, "P": -0.22}, "mean_basin_volumes_Å3": {"Ta": 13.4, "Ni": 10.7, "P": 16.0}}, "ground_state": {"method": "r²SCAN", "program": "our DFT code", "energy_above_hull_meV_per_atom": 36, "magnetic_order": "none"}, "run_times": {"this_property": ["Our DFT code, r²SCAN single point with Bader charges (20 atoms, 384 k-points): 18 s on 16 vCPUs (AMD EPYC)."]}}